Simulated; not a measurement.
{"material": "Ia-3 Ho₂O₃(110) on Fm-3m GeTe(110)", "family": "junctions of semiconductors and insulators", "design": {"substrate": "GeTe Fm-3m", "film": "Ho2O3", "fit": 1}, "method": "One abrupt interface between two stoichiometric slabs in vacuum, at 0 K, with the film strained to the substrate. Indices are on the axes of each space group's standard setting. Each crystal was relaxed beforehand in r²SCAN+rVV10 in VASP. The learned potential PET-MAD ranked its faces and endings, and with D3 chose the arrangement, and but for magnetic metals and some other magnets set the film's thinning and inner displacements and each slab's far face, which DFT holds as they are. r²SCAN+rVV10 in our DFT code (PAW, 480 eV, dipole correction) relaxed up to 6 Å on each side of the interface, and the same atoms of each slab alone, for up to three pairs of endings. The values are those of the pair with the highest work of separation less the cost of its two cuts, which is the potential's less what the bare slabs gain in DFT. Band edges are those of the unstrained bulk crystals in HSE06, plus any spin–orbit shift from r²SCAN in VASP, lined up by the atoms' potentials in each slab's middle, and followed to the interface along any field there.", "check_against_measurements": {"summary": "The valence offsets were compared with published measurements on 103 pairs, whatever face was measured, and the conduction offsets on 40, many of them derived from measured gaps. They were 0.91 and 0.93 eV off (root mean square). Half of the valence offsets were within 0.38 eV, but 19 missed by over 1 eV, and the worst by 3.9 eV. Sorted afterwards, those with a face that is said to be made neutral by a partly filled plane, or with a warning of a field, did no better than predicting no change, and those with a gap of over 6 eV were about 1.2 eV off. The work and the dipole are unchecked. About a fifth of the library was added after this comparison: most of its magnets, ordered alloys and semimetals, every crystal of over 24 atoms, and those with Pr, Nd or a noble gas.", "properties": {"valence offset": {"bar": "missed, with a mean error in a change of 0.92 eV, against a bar of 0.35 and 1.76 for predicting no change", "least_change_taken_as_resolved": "0.95 eV"}, "conduction offset": {"bar": "missed, with a mean error in a change of 0.70 eV, against a bar of 0.35 and 1.42 for predicting no change", "least_change_taken_as_resolved": "0.95 eV"}}}, "known_limit": "Where our DFT code holds a lanthanide's 4f shell in the core, it uses pslibrary's PAW files with an added f projector. That projector was set by agreement with VASP, so a repeat in VASP isn't wholly independent. Our DFT code often warns that a k-mesh, which is shifted off Γ, lacks the crystal's symmetry. For 107 bulk crystals with that warning, the HSE06 gaps were within 0.1 eV of VASP's. Its effect on the slabs is untested.", "warnings": ["Spin–orbit coupling may close or invert GeTe's gap, which these edges don't allow for, so they may be out by a few tenths of an eV.", "The 4f electrons of Ho are held in the core, as for a trivalent atom, by pslibrary's PAW files with an added f projector that was set by agreement with VASP.", "Only those faces of Ho₂O₃ that have small cells were tried, so it may have one of lower energy.", "Nothing tests how far the two crystals would react in time, or whether this interface could be grown. Other faces, endings or oxygen contents can give very different values."], "caution": "Some of these results are doubtful; see the notes after them.", "substrate": {"formula": "GeTe", "space_group": "Fm-3m", "lattice_lengths_A": [5.945, 5.945, 5.945], "face": "(110)", "cells_in_the_ending": 1, "outer_planes_before_relaxing": "GeTe, GeTe at 2.1 Å", "on_the_relaxed_bare_face": "each element's outermost atom lies at a depth of 0.0 Å for Te and 0.3 Å for Ge", "hse06_gap_eV": 0.28, "r2scan_rvv10_gap_without_spin_orbit_coupling_eV": 0.12, "spin_orbit_coupling_included": true, "bare_ionisation_energy_eV": 4.57, "bare_electron_affinity_eV": 4.28}, "film": {"formula": "Ho2O3", "space_group": "Ia-3", "lattice_lengths_A": [10.5, 10.5, 10.5], "face": "(110)", "cells_in_the_ending": 1, "outer_planes_before_relaxing": "Ho₃O₃, HoO₃ at 0.4 Å, HoO₃ at 1.9 Å, Ho₃O₂ at 2.2 Å", "on_the_relaxed_bare_face": "each element's outermost atom lies at a depth of 0.0 Å for O and 0.0 Å for Ho", "note": "The lattice lengths are the unstrained crystal's, and the bare levels the strained film's.", "hse06_gap_eV": 5.54, "r2scan_rvv10_gap_without_spin_orbit_coupling_eV": 4.48, "spin_orbit_coupling_included": true, "bare_ionisation_energy_eV": 5.88, "bare_electron_affinity_eV": 0.34}, "fit": "2 cells of Ho₂O₃(110) on 6 of GeTe(110), with [001] along [1-1-1], in 149.9 Å² and 332 atoms; the film is strained by −1.9% and −1.9% in the plane and +1.9% along its normal", "values": {"valence_offset_eV": -2.89, "conduction_offset_eV": 2.36, "work_of_separation_J_per_m2": 0.81, "shortest_distance_across_A": 1.87, "interface_dipole_eV": -1.58, "alignment": "straddling (type I), with the lower conduction edge in GeTe and the higher valence edge in GeTe"}, "standard_errors": {"work_of_separation_J_per_m2": 0.01, "valence_offset_eV": 0.04, "conduction_offset_eV": 0.04, "interface_dipole_eV": 0.07, "shortest_distance_across_A": 0.01}, "definitions": {"valence_offset_eV": "The film's valence edge less the substrate's.", "conduction_offset_eV": "The film's conduction edge less the substrate's.", "work_of_separation_J_per_m2": "The energy to part the interface into two relaxed slabs, with the film still strained.", "shortest_distance_across_A": "The shortest distance between an atom of the substrate and one of the film.", "interface_dipole_eV": "How far joining raises the film's levels against the substrate's, from where a common vacuum level puts them.", "standard_errors": "Rough allowances for tied endings, a field in a slab, charge in r²SCAN's bands or a semimetal's gap on the k-mesh. They aren't statistical, and leave out the method's own error."}, "search": ["the learned potential PET-MAD, with D3's dispersion, relaxed 32 placings of 2 pairs of endings, and has a work of separation of 0.86 J/m² for this one", "GeTe ends, before relaxing and in one cell of its face, in GeTe, GeTe at 2.1 Å", "Ho₂O₃ ends, before relaxing and in one cell of its face, in Ho₃O₃, HoO₃ at 0.4 Å, HoO₃ at 1.9 Å, Ho₃O₂ at 2.2 Å", "the potential has no spin, and was given Y in place of Ho"], "other_endings": ["in the same DFT with Ho₂O₃ ending in HoO₃, Ho₃O₂ at 0.4 Å, O at 0.6 Å, Ho₃O₃ at 2.1 Å, which ranks 0.02 J/m² behind: valence offset −2.98 eV, conduction offset +2.28 eV, dipole −1.45 eV and work of separation 0.79 J/m², with a bare ionisation energy of 6.10 eV for Ho₂O₃ and O–Ge nearest across (its joined cell's furthest atom, of Ge, moved 2.22 Å; less sure, for a rearranged joined cell)", "another pair of endings ties with the first, in this ranking or in the potential's alone, so its values could have come first"], "bonding": "shortest distance across 1.87 Å (O–Ge, the film's atom first); contacts within 1.17 times their covalent radii and 0.7 Å of both atoms' shortest: O–Ge 2.0 per nm² at 1.87–1.91 Å, Ho–Te 5.3 per nm² at 3.10–3.84 Å, Ho–Ge 2.7 per nm² at 3.24–3.63 Å", "structure": {"cell_A": [[8.407, 5.945, 0.0], [-8.407, 11.889, 0.0], [0.0, 0.0, 56.0]], "symbols": "Ge Te Ge Te Ge Te Ge Te Ge Te Ge Te Ge Te Ge Te Ge Te Ge Te Ge Te Ge Te Ge Te Ge Te Ge Te Ge Te Ge Te Ge Te Ge Te Ge Te Ge Te Ge Te Ge Te Ge Te Ge Te Ge Te Ge Te Ge Te Ge Te Ge Te Ge Te Ge Te Ge Te Ge Te Ge Te Ge Te Ge Te Ge Te Ge Te Ge Te Ge Te Ge Te Ge Te Ge Te Ge Te Ge Te Ge Te Ge Te Ge Te Ge Te Ge Te Ge Te Ge Te Ge Te Ge Te Ge Te Ge Te Ge Te Ge Te Ge Te Ge Te Ge Te Ge Te Ge Te Ge Te Ge Te O Ho O O Ho Ho O O Ho O Ho O O O Ho Ho O O O Ho O Ho O O Ho Ho O O Ho O Ho O O O Ho Ho O O O Ho O Ho O O Ho Ho O O Ho O Ho O O O Ho Ho O O O Ho O Ho O O Ho Ho O O Ho O Ho O O O Ho Ho O O O Ho O Ho O O Ho Ho O O Ho O Ho O O O Ho Ho O O O Ho O Ho O O Ho Ho O O Ho O Ho O O O Ho Ho O O O Ho O Ho O O Ho Ho O O Ho O Ho O O O Ho Ho O O O Ho O Ho O O Ho Ho O O Ho O Ho O O O Ho Ho O O O Ho O Ho O O Ho Ho O O Ho O Ho O O O Ho Ho O O O Ho O Ho O O Ho Ho O O Ho O Ho O O O Ho Ho O O O Ho", "substrate_atoms": 132, "positions_from_the_learned_potential_A": [[-4.2, 6.12, 7.67], [-4.2, 8.83, 7.37], [-2.1, 8.98, 9.26], [-2.1, 5.88, 9.5], [-4.2, 6.14, 11.79], [-4.2, 8.86, 11.71], [-2.1, 8.92, 13.74], [-2.1, 5.94, 13.74], [4.2, 11.89, 15.84], [-4.2, 8.92, 15.84], [-2.1, 8.92, 17.94], [-2.1, 5.94, 17.94], [-4.2, 5.94, 20.05], [-4.2, 8.92, 20.05], [-2.1, 8.92, 22.15], [-2.1, 5.94, 22.15], [-4.05, 6.13, 24.28], [-4.18, 8.92, 24.24], [-2.05, 8.96, 26.52], [-2.07, 6.11, 26.29], [-3.96, 5.95, 28.18], [-4.26, 9.09, 28.58], [-4.2, 12.06, 7.67], [-4.2, 14.77, 7.37], [-2.1, 14.93, 9.26], [-2.1, 11.82, 9.5], [-4.2, 12.08, 11.79], [-4.2, 14.81, 11.71], [-2.1, 14.86, 13.74], [-2.1, 11.89, 13.74], [-4.2, 11.89, 15.84], [-4.2, 14.86, 15.84], [-2.1, 14.86, 17.94], [-2.1, 11.89, 17.94], [-4.2, 11.89, 20.05], [-4.2, 14.86, 20.05], [-2.1, 14.86, 22.15], [-2.1, 11.89, 22.15], [-4.07, 12.02, 24.23], [4.14, 2.95, 24.17], [-2.07, 14.83, 26.38], [-2.23, 12.0, 26.46], [-4.3, 11.8, 28.24], [4.23, 3.16, 28.27], [0.0, 0.17, 7.67], [0.0, 2.89, 7.37], [2.11, 3.04, 9.26], [-6.3, 11.82, 9.5], [0.0, 0.19, 11.79], [-0.0, 2.92, 11.71], [2.1, 2.97, 13.74], [-6.31, 11.89, 13.74], [0.0, 0.0, 15.84], [0.0, 2.97, 15.84], [2.1, 2.97, 17.94], [-6.31, 11.89, 17.94], [0.0, 0.0, 20.05], [0.0, 2.97, 20.05], [2.1, 2.97, 22.15], [-6.31, 11.89, 22.15], [0.0, 17.68, 24.04], [-0.01, 3.05, 24.16], [2.17, 3.0, 26.44], [-6.36, 12.0, 26.4], [-0.0, 17.65, 28.2], [0.01, 3.04, 28.46], [0.0, 6.12, 7.67], [0.0, 8.83, 7.37], [2.11, 8.98, 9.26], [2.1, 5.88, 9.5], [0.0, 6.14, 11.79], [-0.0, 8.86, 11.71], [2.1, 8.92, 13.74], [2.1, 5.94, 13.74], [0.0, 5.94, 15.84], [-0.0, 8.92, 15.84], [2.1, 8.92, 17.94], [2.1, 5.94, 17.94], [0.0, 5.94, 20.05], [-0.0, 8.92, 20.05], [2.1, 8.92, 22.15], [2.1, 5.94, 22.15], [0.03, 5.79, 24.09], [-0.03, 8.99, 24.28], [2.16, 8.89, 26.43], [2.18, 6.07, 26.4], [-0.95, 5.34, 29.65], [0.16, 9.03, 28.46], [0.0, 12.06, 7.67], [0.0, 14.77, 7.37], [-6.3, 8.98, 9.26], [2.1, 11.82, 9.5], [0.0, 12.08, 11.79], [-0.0, 14.81, 11.71], [2.1, 14.86, 13.74], [2.1, 11.89, 13.74], [0.0, 11.89, 15.84], [-0.0, 14.86, 15.84], [2.1, 14.86, 17.94], [2.1, 11.89, 17.94], [0.0, 11.89, 20.05], [-0.0, 14.86, 20.05], [2.1, 14.86, 22.15], [2.1, 11.89, 22.15], [0.03, 11.74, 24.1], [0.02, 14.94, 24.19], [2.07, 14.82, 26.6], [2.12, 12.01, 26.75], [0.78, 11.64, 29.35], [-0.14, 14.9, 28.31], [4.21, 6.12, 7.67], [4.21, 8.83, 7.37], [-2.1, 3.04, 9.26], [6.31, 5.88, 9.5], [4.21, 6.14, 11.79], [4.2, 8.86, 11.71], [-2.1, 2.97, 13.74], [6.31, 5.94, 13.74], [4.2, 5.94, 15.84], [4.2, 8.92, 15.84], [6.31, 8.92, 17.94], [6.31, 5.94, 17.94], [4.2, 5.94, 20.05], [4.2, 8.92, 20.05], [6.31, 8.92, 22.15], [6.31, 5.94, 22.15], [4.07, 6.13, 24.24], [4.19, 8.92, 24.16], [-1.94, 3.05, 26.49], [6.31, 6.09, 26.45], [4.2, 5.89, 28.27], [4.29, 9.1, 28.31], [1.35, 13.08, 48.63], [3.3, 8.22, 48.47], [3.54, 10.38, 48.57], [-1.12, 6.8, 48.44], [1.32, 10.95, 48.28], [-2.83, 7.99, 48.22], [-4.71, 9.06, 48.41], [-0.85, 2.47, 48.06], [-0.64, 13.65, 48.06], [1.32, 8.69, 48.01], [2.51, 13.78, 46.88], [-1.84, 8.94, 46.6], [4.25, 8.42, 46.57], [-3.8, 6.97, 46.6], [4.19, 10.73, 46.47], [0.03, 16.66, 46.53], [-2.05, 4.45, 46.3], [2.06, 11.57, 46.32], [0.51, 14.52, 46.33], [6.48, 8.14, 46.19], [-7.11, 11.59, 44.87], [-3.05, 8.1, 44.77], [-5.28, 8.68, 44.8], [-0.48, 11.69, 44.59], [-0.77, 13.89, 44.53], [3.41, 7.94, 44.52], [-1.08, 7.17, 44.47], [3.7, 10.18, 44.31], [1.48, 10.77, 44.29], [5.52, 7.25, 44.2], [0.39, 16.68, 42.88], [-2.08, 4.32, 42.78], [-3.62, 7.3, 42.77], [0.49, 14.4, 42.72], [-5.75, 8.15, 42.62], [6.82, 8.12, 42.62], [2.23, 11.94, 42.52], [-5.84, 10.44, 42.47], [0.27, 9.91, 42.46], [4.35, 11.09, 42.36], [-2.83, 10.15, 41.05], [-0.88, 5.16, 40.98], [-0.7, 16.38, 40.96], [3.29, 9.9, 40.8], [-2.89, 7.94, 40.73], [1.32, 10.92, 40.73], [-0.66, 11.93, 40.65], [-5.08, 8.43, 40.49], [-4.89, 10.73, 40.47], [-2.95, 5.74, 40.4], [6.7, 7.77, 39.09], [2.36, 11.92, 38.99], [0.06, 14.36, 38.98], [0.41, 9.89, 38.93], [-0.03, 16.65, 38.83], [4.22, 10.74, 38.83], [-6.26, 10.4, 38.73], [-2.15, 8.59, 38.68], [4.71, 8.59, 38.67], [2.24, 14.06, 38.57], [-2.89, 5.65, 37.26], [1.17, 11.07, 37.2], [-1.06, 2.75, 37.17], [-4.69, 8.71, 37.02], [3.42, 7.94, 36.94], [-0.79, 13.89, 36.94], [3.12, 10.14, 36.87], [-0.52, 16.11, 36.71], [-2.74, 7.79, 36.68], [1.32, 13.21, 36.62], [4.57, 10.75, 35.28], [-6.3, 10.25, 35.19], [0.63, 10.29, 35.13], [4.69, 8.47, 35.15], [-1.55, 2.19, 35.03], [2.61, 14.05, 35.02], [-1.94, 8.97, 34.95], [-1.63, 4.51, 34.86], [-3.93, 6.95, 34.9], [0.12, 17.02, 34.77], [1.49, 13.06, 33.33], [3.37, 8.11, 33.39], [3.48, 10.43, 33.31], [-0.83, 6.91, 33.19], [1.31, 10.9, 33.1], [-2.87, 7.93, 33.11], [-4.83, 8.95, 33.07], [-0.91, 2.49, 32.84], [-0.67, 13.7, 32.72], [1.3, 8.69, 32.73], [2.63, 13.75, 31.49], [-1.77, 8.96, 31.49], [4.53, 8.45, 31.59], [-3.86, 6.7, 31.63], [4.18, 10.62, 31.19], [0.03, 16.66, 31.28], [-1.93, 4.46, 30.98], [2.01, 11.47, 30.75], [0.73, 14.66, 31.2], [6.47, 8.03, 30.95], [1.35, 4.16, 48.63], [-5.11, 11.19, 48.47], [-4.87, 13.35, 48.57], [-1.12, 15.71, 48.44], [1.32, 2.04, 48.28], [5.57, 5.02, 48.22], [3.69, 6.09, 48.41], [-0.85, 11.39, 48.06], [-0.64, 4.74, 48.06], [-7.09, 11.66, 48.01], [2.51, 4.86, 46.88], [6.56, 5.97, 46.6], [-4.16, 11.39, 46.57], [4.61, 4.0, 46.6], [-4.21, 13.71, 46.47], [0.03, 7.74, 46.53], [-2.05, 13.37, 46.3], [2.06, 2.66, 46.32], [0.51, 5.6, 46.33], [-1.93, 11.11, 46.19], [1.3, 8.62, 44.87], [5.36, 5.12, 44.77], [3.13, 5.7, 44.8], [-0.48, 2.77, 44.59], [-0.77, 4.97, 44.53], [-5.0, 10.91, 44.52], [-1.08, 16.09, 44.47], [-4.71, 13.16, 44.31], [1.48, 1.85, 44.29], [-2.88, 10.22, 44.2], [0.39, 7.77, 42.88], [-2.08, 13.24, 42.78], [4.79, 4.33, 42.77], [0.49, 5.48, 42.72], [2.66, 5.18, 42.62], [-1.58, 11.09, 42.62], [2.23, 3.03, 42.52], [2.57, 7.47, 42.47], [0.27, 0.99, 42.46], [-4.06, 14.06, 42.36], [5.58, 7.18, 41.05], [-0.88, 14.08, 40.98], [-0.7, 7.46, 40.96], [-5.11, 12.87, 40.8], [5.52, 4.97, 40.73], [1.32, 2.0, 40.73], [-0.66, 3.01, 40.65], [3.33, 5.46, 40.49], [3.51, 7.75, 40.47], [-2.95, 14.65, 40.4], [-1.71, 10.74, 39.09], [2.36, 3.01, 38.99], [0.06, 5.45, 38.98], [0.41, 0.97, 38.93], [-0.03, 7.74, 38.83], [-4.19, 13.71, 38.83], [2.14, 7.43, 38.73], [6.25, 5.62, 38.68], [-3.69, 11.56, 38.67], [2.24, 5.14, 38.57], [-2.89, 14.57, 37.26], [1.17, 2.15, 37.2], [-1.06, 11.66, 37.17], [3.72, 5.74, 37.02], [-4.99, 10.91, 36.94], [-0.79, 4.97, 36.94], [-5.29, 13.12, 36.87], [-0.52, 7.2, 36.71], [5.67, 4.82, 36.68], [1.32, 4.29, 36.62], [-3.79, 13.72, 35.27], [2.13, 7.29, 35.2], [0.57, 1.35, 35.17], [-3.7, 11.43, 35.15], [-1.54, 11.14, 35.01], [2.62, 5.13, 35.01], [6.42, 6.0, 34.92], [-1.58, 13.42, 34.84], [4.48, 3.98, 34.87], [0.15, 8.12, 34.8], [1.36, 4.23, 33.37], [-5.07, 11.1, 33.39], [-4.91, 13.37, 33.38], [-0.92, 15.86, 33.14], [1.33, 1.98, 33.09], [5.49, 5.0, 33.01], [3.46, 5.98, 33.0], [-0.86, 11.38, 32.83], [-0.7, 4.75, 32.88], [-7.16, 11.66, 32.76], [2.5, 4.64, 31.44], [6.63, 5.96, 31.29], [-4.12, 11.36, 31.45], [4.48, 3.83, 31.56], [-4.25, 13.63, 31.21], [-0.01, 7.84, 31.33], [-2.08, 13.25, 31.15], [2.03, 2.56, 31.12], [0.47, 5.66, 30.9], [-2.09, 11.06, 31.0]], "relaxed_positions_A": [[-4.2, 6.12, 7.67], [-4.2, 8.83, 7.37], [-2.1, 8.98, 9.26], [-2.1, 5.88, 9.5], [-4.2, 6.14, 11.79], [-4.2, 8.86, 11.71], [-2.1, 8.92, 13.74], [-2.1, 5.94, 13.74], [4.2, 11.89, 15.84], [-4.2, 8.92, 15.84], [-2.1, 8.92, 17.94], [-2.1, 5.94, 17.94], [-4.2, 5.94, 20.05], [-4.2, 8.92, 20.05], [-2.1, 8.92, 22.15], [-2.1, 5.94, 22.15], [-4.05, 5.82, 24.27], [-4.18, 8.96, 24.24], [-2.04, 8.89, 26.51], [-2.06, 6.03, 26.26], [-3.96, 5.92, 28.16], [-4.25, 9.01, 28.61], [-4.2, 12.06, 7.67], [-4.2, 14.77, 7.37], [-2.1, 14.93, 9.26], [-2.1, 11.82, 9.5], [-4.2, 12.08, 11.79], [-4.2, 14.81, 11.71], [-2.1, 14.86, 13.74], [-2.1, 11.89, 13.74], [-4.2, 11.89, 15.84], [-4.2, 14.86, 15.84], [-2.1, 14.86, 17.94], [-2.1, 11.89, 17.94], [-4.2, 11.89, 20.05], [-4.2, 14.86, 20.05], [-2.1, 14.86, 22.15], [-2.1, 11.89, 22.15], [-4.06, 11.72, 24.24], [4.14, 3.03, 24.19], [-2.09, 14.76, 26.39], [-2.18, 11.91, 26.46], [-4.29, 11.74, 28.2], [4.23, 3.09, 28.28], [0.0, 0.17, 7.67], [0.0, 2.89, 7.37], [2.11, 3.04, 9.26], [-6.3, 11.82, 9.5], [0.0, 0.19, 11.79], [-0.0, 2.92, 11.71], [2.1, 2.97, 13.74], [-6.31, 11.89, 13.74], [0.0, 0.0, 15.84], [0.0, 2.97, 15.84], [2.1, 2.97, 17.94], [-6.31, 11.89, 17.94], [0.0, 0.0, 20.05], [0.0, 2.97, 20.05], [2.1, 2.97, 22.15], [-6.31, 11.89, 22.15], [0.0, 17.64, 24.03], [-0.01, 3.01, 24.18], [2.19, 2.95, 26.43], [-6.34, 11.93, 26.35], [0.02, 17.57, 28.18], [0.01, 2.99, 28.5], [0.0, 6.12, 7.67], [0.0, 8.83, 7.37], [2.11, 8.98, 9.26], [2.1, 5.88, 9.5], [0.0, 6.14, 11.79], [-0.0, 8.86, 11.71], [2.1, 8.92, 13.74], [2.1, 5.94, 13.74], [0.0, 5.94, 15.84], [0.0, 8.92, 15.84], [2.1, 8.92, 17.94], [2.1, 5.94, 17.94], [0.0, 5.94, 20.05], [0.0, 8.92, 20.05], [2.1, 8.92, 22.15], [2.1, 5.94, 22.15], [0.03, 5.76, 24.06], [-0.02, 8.96, 24.27], [2.21, 8.82, 26.44], [2.17, 6.0, 26.42], [-0.94, 5.31, 29.66], [0.19, 8.96, 28.45], [0.0, 12.06, 7.67], [0.0, 14.77, 7.37], [-6.3, 8.98, 9.26], [2.1, 11.82, 9.5], [0.0, 12.08, 11.79], [-0.0, 14.81, 11.71], [2.1, 14.86, 13.74], [2.1, 11.89, 13.74], [0.0, 11.89, 15.84], [0.0, 14.86, 15.84], [2.1, 14.86, 17.94], [2.1, 11.89, 17.94], [0.0, 11.89, 20.05], [0.0, 14.86, 20.05], [2.1, 14.86, 22.15], [2.1, 11.89, 22.15], [0.01, 11.72, 24.07], [0.01, 14.88, 24.18], [2.11, 14.77, 26.63], [2.11, 11.95, 26.75], [0.8, 11.57, 29.35], [-0.14, 14.85, 28.31], [4.21, 6.12, 7.67], [4.21, 8.83, 7.37], [-2.1, 3.04, 9.26], [6.31, 5.88, 9.5], [4.21, 6.14, 11.79], [4.2, 8.86, 11.71], [-2.1, 2.97, 13.74], [6.31, 5.94, 13.74], [4.2, 5.94, 15.84], [4.2, 8.92, 15.84], [6.31, 8.92, 17.94], [6.31, 5.94, 17.94], [4.2, 5.94, 20.05], [4.2, 8.92, 20.05], [6.31, 8.92, 22.15], [6.31, 5.94, 22.15], [4.07, 5.83, 24.23], [4.21, 8.97, 24.17], [-1.93, 3.02, 26.54], [6.34, 6.04, 26.42], [4.23, 5.83, 28.24], [4.29, 9.02, 28.35], [1.35, 13.05, 48.52], [3.3, 8.19, 48.37], [3.54, 10.35, 48.47], [-1.12, 6.76, 48.33], [1.32, 10.92, 48.18], [-2.83, 7.96, 48.12], [-4.71, 9.03, 48.31], [-0.85, 2.44, 47.96], [-0.64, 13.62, 47.96], [1.32, 8.66, 47.91], [2.51, 13.75, 46.78], [-1.84, 8.91, 46.5], [4.25, 8.39, 46.46], [-3.8, 6.94, 46.5], [4.19, 10.7, 46.37], [0.03, 16.63, 46.43], [-2.05, 4.42, 46.2], [2.06, 11.54, 46.22], [0.51, 14.49, 46.23], [6.48, 8.11, 46.09], [-7.11, 11.56, 44.77], [-3.05, 8.06, 44.67], [-5.28, 8.64, 44.7], [-0.48, 11.65, 44.49], [-0.77, 13.86, 44.43], [3.41, 7.91, 44.42], [-1.08, 7.14, 44.37], [3.7, 10.15, 44.21], [1.48, 10.73, 44.19], [5.52, 7.22, 44.1], [0.39, 16.65, 42.78], [-2.08, 4.29, 42.68], [-3.62, 7.27, 42.67], [0.49, 14.37, 42.62], [-5.75, 8.12, 42.52], [6.82, 8.09, 42.52], [2.23, 11.91, 42.42], [-5.84, 10.41, 42.37], [0.27, 9.88, 42.36], [4.35, 11.06, 42.26], [-2.83, 10.12, 40.95], [-0.88, 5.13, 40.88], [-0.7, 16.34, 40.86], [3.29, 9.87, 40.7], [-2.89, 7.91, 40.62], [1.32, 10.88, 40.63], [-0.66, 11.9, 40.55], [-5.08, 8.4, 40.39], [-4.89, 10.69, 40.37], [-2.95, 5.7, 40.3], [6.7, 7.74, 38.99], [2.36, 11.89, 38.89], [0.06, 14.33, 38.88], [0.41, 9.86, 38.83], [-0.03, 16.62, 38.73], [4.22, 10.71, 38.73], [-6.26, 10.37, 38.63], [-2.15, 8.56, 38.58], [4.71, 8.56, 38.57], [2.24, 14.03, 38.47], [-2.89, 5.62, 37.16], [1.17, 11.04, 37.1], [-1.06, 2.72, 37.07], [-4.69, 8.68, 36.92], [3.42, 7.91, 36.84], [-0.79, 13.86, 36.84], [3.12, 10.11, 36.76], [-0.51, 16.08, 36.61], [-2.74, 7.76, 36.58], [1.32, 13.18, 36.52], [4.58, 10.72, 35.21], [-6.31, 10.22, 35.12], [0.61, 10.25, 35.06], [4.69, 8.44, 35.08], [-1.55, 2.16, 34.96], [2.63, 14.02, 34.96], [-1.94, 8.95, 34.89], [-1.64, 4.47, 34.79], [-3.92, 6.91, 34.84], [0.12, 17.01, 34.71], [1.5, 13.01, 33.3], [3.35, 8.08, 33.36], [3.46, 10.39, 33.28], [-0.84, 6.88, 33.15], [1.3, 10.86, 33.07], [-2.87, 7.92, 33.07], [-4.83, 8.93, 33.03], [-0.88, 2.47, 32.81], [-0.65, 13.68, 32.7], [1.29, 8.66, 32.69], [2.63, 13.69, 31.5], [-1.74, 8.98, 31.51], [4.57, 8.43, 31.63], [-3.86, 6.66, 31.63], [4.19, 10.59, 31.19], [0.02, 16.63, 31.28], [-1.94, 4.42, 30.98], [2.04, 11.42, 30.74], [0.75, 14.65, 31.22], [6.47, 8.01, 30.96], [1.35, 4.13, 48.52], [-5.11, 11.16, 48.37], [-4.87, 13.32, 48.47], [-1.12, 15.68, 48.33], [1.32, 2.0, 48.18], [5.57, 4.99, 48.12], [3.69, 6.06, 48.31], [-0.85, 11.36, 47.96], [-0.64, 4.7, 47.96], [-7.09, 11.63, 47.91], [2.51, 4.83, 46.78], [6.56, 5.94, 46.5], [-4.16, 11.36, 46.46], [4.61, 3.96, 46.5], [-4.21, 13.67, 46.37], [0.03, 7.71, 46.43], [-2.05, 13.34, 46.2], [2.06, 2.63, 46.22], [0.51, 5.57, 46.23], [-1.93, 11.08, 46.09], [1.3, 8.58, 44.77], [5.36, 5.09, 44.67], [3.13, 5.67, 44.7], [-0.48, 2.74, 44.49], [-0.77, 4.94, 44.43], [-5.0, 10.88, 44.42], [-1.08, 16.06, 44.37], [-4.71, 13.12, 44.21], [1.48, 1.82, 44.19], [-2.88, 10.19, 44.1], [0.39, 7.73, 42.78], [-2.08, 13.21, 42.68], [4.79, 4.3, 42.67], [0.49, 5.45, 42.62], [2.66, 5.14, 42.52], [-1.58, 11.06, 42.52], [2.23, 2.99, 42.42], [2.57, 7.44, 42.37], [0.27, 0.96, 42.36], [-4.06, 14.03, 42.26], [5.58, 7.15, 40.95], [-0.88, 14.05, 40.88], [-0.7, 7.43, 40.86], [-5.11, 12.84, 40.7], [5.52, 4.94, 40.62], [1.32, 1.97, 40.63], [-0.66, 2.98, 40.55], [3.33, 5.42, 40.39], [3.51, 7.72, 40.37], [-2.95, 14.62, 40.3], [-1.71, 10.71, 38.99], [2.36, 2.97, 38.89], [0.06, 5.41, 38.88], [0.41, 0.94, 38.83], [-0.03, 7.71, 38.73], [-4.19, 13.68, 38.73], [2.14, 7.4, 38.63], [6.25, 5.58, 38.58], [-3.69, 11.53, 38.57], [2.24, 5.11, 38.47], [-2.89, 14.53, 37.16], [1.17, 2.12, 37.1], [-1.06, 11.63, 37.07], [3.72, 5.71, 36.92], [-4.99, 10.88, 36.84], [-0.79, 4.94, 36.84], [-5.29, 13.08, 36.76], [-0.51, 7.16, 36.61], [5.67, 4.79, 36.58], [1.32, 4.26, 36.52], [-3.79, 13.69, 35.2], [2.11, 7.26, 35.14], [0.56, 1.31, 35.11], [-3.7, 11.4, 35.07], [-1.54, 11.12, 34.93], [2.64, 5.11, 34.95], [6.43, 5.98, 34.87], [-1.59, 13.39, 34.78], [4.48, 3.95, 34.8], [0.14, 8.1, 34.73], [1.38, 4.19, 33.33], [-5.09, 11.07, 33.35], [-4.93, 13.34, 33.35], [-0.92, 15.84, 33.11], [1.33, 1.95, 33.05], [5.49, 4.99, 32.98], [3.47, 5.96, 32.97], [-0.84, 11.38, 32.8], [-0.67, 4.72, 32.84], [-7.17, 11.64, 32.72], [2.5, 4.62, 31.44], [6.64, 5.95, 31.31], [-4.07, 11.35, 31.46], [4.47, 3.8, 31.57], [-4.25, 13.61, 31.22], [-0.03, 7.8, 31.31], [-2.07, 13.25, 31.17], [2.05, 2.54, 31.11], [0.47, 5.63, 30.9], [-2.07, 11.07, 30.99]], "largest_force_eV_per_A": 0.026}, "notes_on_the_results": {"warnings": ["The joined cell has rearranged, moving an atom of Ge in GeTe by 1.7 Å, and another search could end elsewhere.", "The crystals have begun to react or mix, and the values include that. These atoms have lost at least half of their shortest bonds to their own crystal, and are bonded to the other: 1 Ge of GeTe (from Te to O)."]}, "run_times": ["structure search with the learned potential PET-MAD and D3 (332 atoms): 1,173 s on 16 vCPUs (AMD EPYC).", "r²SCAN+rVV10 potentials and edges of a bulk crystal in our DFT code, 2 runs (2 to 40 atoms): 3 to 13 s each on 16 vCPUs (AMD EPYC, Intel Xeon).", "HSE06 band edges of a bulk crystal in our DFT code (2 atoms): 5 s on 16 vCPUs (AMD EPYC).", "HSE06 band edges of a bulk crystal in our DFT code (40 atoms): 229 s on 60 vCPUs (Intel Xeon).", "r²SCAN+rVV10 relaxation of a slab in our DFT code, 2 runs (332 atoms): 1,480 to 1,969 s each on 60 vCPUs (Intel Xeon).", "r²SCAN+rVV10 single point of a slab in our DFT code, 2 runs (332 atoms): 489 to 495 s each on 60 vCPUs (Intel Xeon).", "r²SCAN+rVV10 relaxation of a slab in our DFT code, 3 runs (132 to 200 atoms): 266 to 376 s each on 16 vCPUs (AMD EPYC, Intel Xeon).", "r²SCAN+rVV10 single point of a slab in our DFT code, 3 runs (132 to 200 atoms): 77 to 114 s each on 16 vCPUs (AMD EPYC)."]}